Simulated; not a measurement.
{"film": "amorphous InGaZnO₄ of low density (4.75 g/cm³)", "defect": "an oxygen vacancy", "series": "Oxygen vacancies in amorphous InGaZnO₄ of low density (4.75 g/cm³), from site to site", "method": "Plane-wave PAW DFT in our DFT code, at the one k-point (¼, ¼, ¼) and at the film's own fixed lattice. r²SCAN found the structures, with the middle of a smooth cutoff at 330 eV in the searches and then at 540 eV. HSE06, DD-PBE0 and HISS are single points at those structures, at 510 eV. DD-PBE0 has 1/ε∞ = 0.337 of exact exchange, by the film's calculated ε∞, and HISS is a double range-separated hybrid. An even number of electrons was relaxed without spin, and then tested for a lower magnetic state in r²SCAN, but in the hybrids only at saddles with a narrow gap. \"HSE06, relaxed\" is no single point, but has each structure converged again in HSE06. At each charge DFT relaxed starting structures about the site, and for a full shell that stayed there a learned potential proposed more. The lowest form at the site was taken, which needn't be the lowest in the cell. Where hops were searched, it then settled, step by step, into any lower minimum that it reaches with its electrons kept, either over less than 0.2 eV or, if that minimum is no hop away, by a way no higher than its lowest hop. Values are for the settled form unless they say otherwise. A vacancy lies at that O site of the perfect film which is left over when all O are matched to those by the least movement, so it can move while trapped electrons stay on some of the same metals. An ionised one often settles at another site, and its main level then includes that move. Annealing, which wasn't done, would let an ionised one find lower sites and the glass close up further about it, and so raise its levels. A hop moves an O or H by over 1.5 Å to another site, or changes what an H is bonded to. It keeps any trapped electrons at every minimum and saddle on its way, and in r²SCAN has a barrier back of at least 0.15 eV. Its barrier is r²SCAN's highest saddle over the start, with no zero-point energy or correction for images. Where it has several, those within 0.1 eV of that one were tested too, and some lower ones, as where its prefactor is large. Its rate adds the waiting time over any of them that lengthens the wait by a quarter or more in some method. An untested one may still be the slowest. A rate is along that one way, and counts no time in any minimum but the start. A hop's end may fall further. A single hop may be undone, so these aren't the activation energies of diffusion. Climbing-image nudged elastic bands (NEBs) ran towards the likeliest neighbouring minima. A saddle was sought at each hump, and any that converged was relaxed down both sides, until saddles, or NEBs with no hump, joined the two ends, or a few rounds had run. The lowest hops found are given, with each sort of end in turn. Rates are from harmonic transition-state theory with quantum modes and no thermal expansion, times Skodje and Truhlar's tunnelling factor for a parabolic barrier. A prefactor is one saddle's rate divided by exp(−barrier/kT), so it includes the zero-point energy, which the barrier leaves out. Every method's rate has r²SCAN's prefactor, in which any other mode within 15 cm⁻¹ of zero counts as 15. The modes are the whole cell's, at the lower cutoff. Structures and charges are r²SCAN's. In, Ga and Zn count as bonded to O within 2.65, 2.35 and 2.5 Å, and to H within 2.45, 2.2 and 2.25. A bond to O is broken or made if it passes that by 0.15 Å on both sides. Coordinates are in Å from the O, the vacant site, the H or the middle of two H.", "film's_making": "The film is modelled by 8 cubic, periodic and stoichiometric cells of 168 atoms, with no surface and no hydrogen of their own. A learned potential cooled each from a melt, at 10 K/ps from 1,900 to 700 K, in a swollen box that it then released, which left it less dense, with wider voids. r²SCAN relaxed the cells to zero pressure, though a cube keeps a shear stress of about 1 GPa, and aged them: it put a vacancy (neutral, and +2) or a proton at each O, or a hydride beside each metal atom, relaxed, undid that and relaxed again, and kept any form that was over 0.04 eV lower with no O–O or metal–metal bond. A wider search can still find lower ones. A sputtered or ALD film isn't made so, and its structure may differ.", "known_errors": "At 34 sites r²SCAN's search was repeated with twice the effort and another seed. Of their 50 lowest barriers, 37 stayed within 0.05 eV. The rest moved by a median of 24%, and three several-fold, mostly as the defect began in another form. At the full cutoff and with opposite finite differences, 12 hops' r²SCAN prefactors moved by 0.08 of a decade (root mean square; 20%), but the harmonic approximation itself wasn't tested. Converged again in cells eight times as large, in r²SCAN at the lower cutoff, 61 barriers moved by 0.10 eV (root mean square; 12% of their mean), and most where the defect rearranges the film widely. Nine more had saddles whose filled level lay over r²SCAN's conduction edge or within 0.3 eV of it, and at least four of those ionised. Even with their electrons kept at the defect, the nine fell by 25% on average (17% in HSE06 at those structures), and two by over 75%. At the same structures, 31 r²SCAN barriers differed in VASP by 0.05 eV (root mean square; 6%). Against the RPA at the same structures, 36 barriers of defects with H were on average 12% lower in r²SCAN, and 7 to 8% in HSE06 and DD-PBE0, while HISS's scattered by 12%. For 24 of bare vacancies, the root mean square difference was 5% in HSE06 and DD-PBE0, 10% in r²SCAN and 14% in HISS. ", "lab_check": "We found no measured barrier or rate that is known to be this defect's, so these values are unchecked. Models of films' anneals and transistors' drift that were built on like calculations have missed their tests against measurements.", "cell": {"atoms": "In24 Ga24 Zn24 O96", "side_Å": 13.92, "film's_density_g/cm³": 4.75}, "site": "cell 1, site 100 (InGaZn2), an O that was chosen at random, apart from its cell's others", "charges": [{"charge": "+2", "start": {"vacant_O_site_in_the_perfect_film": {"its_metals_(and_how_many_O_each_has)": "Ga at 1.91 Å (5 O), Zn at 1.95 Å (4 O), Zn at 1.95 Å (5 O), In at 2.26 Å (5 O)", "Bader_charge_e": -1.31, "electron's_potential_energy_over_the_mean_at_O_eV": 0.35}}, "search": "10 relaxations at neighbouring places, 27 NEBs and 22 saddles", "hops": [{"hop": "the vacancy moves", "saddles_on_the_way": 4, "at_the_highest": "a rearrangement on the way", "film's_change": {"furthest_move": "O by 2.11 Å", "move_over_0.5_Å": "10 O, 3 In, 1 Ga and 6 Zn", "bonds_broken": "6 In–O, 1 Ga–O and 7 Zn–O", "bonds_made": "5 In–O, 1 Ga–O and 6 Zn–O"}, "saddle": {"its_unstable_mode_moves_most": "O", "moving_O's_metals": "Ga at 1.80 Å (4 O), Zn at 2.05 Å (5 O), In at 2.20 Å (5 O)", "atoms_within_3.5_Å_of_the_moving_O_xyz": "O 0.00 0.00 0.00; Ga -0.50 -1.72 -0.12; Zn -0.65 1.30 1.44; In 0.29 1.60 -1.49; O 0.82 2.39 0.42; Zn 1.42 -1.23 1.82; O 0.21 -0.04 2.72; O -0.62 0.11 -2.72; O -0.20 -2.41 1.59; O 0.49 -2.60 -1.48; O -2.22 -1.96 -0.86; Zn -2.42 -0.26 -2.26; Ga 0.31 -1.46 -3.06", "imaginary_wavenumber_cm⁻¹": 70}, "end": {"metals_about_the_emptied_site": "In2GaZn"}, "end_over_the_start_eV": {"r²SCAN": 0.16, "HSE06": -0.13, "DD-PBE0": -0.2, "HISS": -0.29, "HSE06, relaxed": -0.14}, "barrier_eV": {"r²SCAN": 0.44, "HSE06": 0.19, "DD-PBE0": 0.16, "HISS": 0.12, "HSE06, relaxed": 0.24}, "barrier's_range_across_methods": {"eV": 0.33, "percent_of_their_mean": 142}, "zero-point_change_eV": 0.03, "other_saddles_that_slow_it": [{"over_r²SCAN's_highest_eV": {"r²SCAN": -0.1, "HSE06": 0.24, "DD-PBE0": 0.28, "HISS": 0.37}, "imaginary_wavenumber_cm⁻¹": 102, "zero-point_change_eV": -0.02, "prefactor_THz": {"100 °C": 1.8, "250 °C": 1.6, "400 °C": 1.6}}, {"over_r²SCAN's_highest_eV": {"r²SCAN": -0.12, "HSE06": 0.11, "DD-PBE0": 0.14, "HISS": 0.19}, "imaginary_wavenumber_cm⁻¹": 34, "zero-point_change_eV": 0.0, "prefactor_THz": {"100 °C": 9.9, "250 °C": 11.0, "400 °C": 11.0}}, {"over_r²SCAN's_highest_eV": {"r²SCAN": -0.17, "HSE06": 0.07, "DD-PBE0": 0.1, "HISS": 0.17}, "imaginary_wavenumber_cm⁻¹": 46, "zero-point_change_eV": -0.01, "prefactor_THz": {"100 °C": 34.0, "250 °C": 35.0, "400 °C": 35.0}}], "rates": {"100 °C": {"prefactor_THz": 2.2, "log10_of_the_rate_per_second": {"r²SCAN": 6.3, "HSE06": 6.4, "DD-PBE0": 6.4, "HISS": 5.6, "HSE06, relaxed": 5.8}, "range_in_decades": 0.7}, "250 °C": {"prefactor_THz": 2.6, "log10_of_the_rate_per_second": {"r²SCAN": 8.1, "HSE06": 8.0, "DD-PBE0": 8.0, "HISS": 7.5, "HSE06, relaxed": 7.6}, "range_in_decades": 0.6}, "400 °C": {"prefactor_THz": 2.9, "log10_of_the_rate_per_second": {"r²SCAN": 9.0, "HSE06": 8.9, "DD-PBE0": 8.9, "HISS": 8.5, "HSE06, relaxed": 8.6}, "range_in_decades": 0.5}}, "notes": ["Its rates count the other saddles given too, while the barrier and the prefactor beside them are those of r²SCAN's highest alone. A height over it is from single points at both saddles, as the search left them, with spin tested only at a narrow gap. Relaxed HSE06 takes HSE06's."]}, {"hop": "the vacancy moves", "saddles_on_the_way": 4, "at_the_highest": "a rearrangement on the way", "film's_change": {"furthest_move": "O by 2.91 Å", "move_over_0.5_Å": "7 O, 5 Zn, 2 Ga and 2 In", "bonds_broken": "4 In–O, 2 Ga–O and 4 Zn–O", "bonds_made": "3 In–O, 3 Ga–O and 7 Zn–O"}, "saddle": {"its_unstable_mode_moves_most": "O", "moving_O's_metals": "Zn at 1.94 Å (5 O), Zn at 1.96 Å (5 O), In at 2.17 Å (5 O)", "atoms_within_3.5_Å_of_the_moving_O_xyz": "O 0.00 0.00 0.00; Zn 0.35 0.94 1.65; Zn -1.06 -0.89 -1.39; In 1.83 0.32 -1.12; Ga 1.04 -2.43 0.15; O 0.67 -0.86 -2.44; O 2.14 1.79 0.40; O 2.53 -1.36 0.07; O -2.71 -0.98 0.20; O -0.71 -2.77 -0.61; O -1.52 1.22 2.41; O 1.30 -0.59 2.77; In -3.02 1.02 0.98; O 0.08 2.80 -1.98; In -1.84 -2.66 1.20", "imaginary_wavenumber_cm⁻¹": 107}, "end": {"metals_about_the_emptied_site": "InGaZn2"}, "end_over_the_start_eV": {"r²SCAN": 0.84, "HSE06": 0.8, "DD-PBE0": 0.79, "HISS": 0.87, "HSE06, relaxed": 0.81}, "barrier_eV": {"r²SCAN": 1.07, "HSE06": 1.06, "DD-PBE0": 1.04, "HISS": 1.1, "HSE06, relaxed": 1.09}, "barrier's_range_across_methods": {"eV": 0.06, "percent_of_their_mean": 5}, "zero-point_change_eV": -0.01, "rates": {"100 °C": {"prefactor_THz": 13.0, "log10_of_the_rate_per_second": {"r²SCAN": -1.4, "HSE06": -1.2, "DD-PBE0": -0.9, "HISS": -1.7, "HSE06, relaxed": -1.6}, "range_in_decades": 0.8}, "250 °C": {"prefactor_THz": 13.0, "log10_of_the_rate_per_second": {"r²SCAN": 2.8, "HSE06": 2.9, "DD-PBE0": 3.1, "HISS": 2.5, "HSE06, relaxed": 2.6}, "range_in_decades": 0.6}, "400 °C": {"prefactor_THz": 14.0, "log10_of_the_rate_per_second": {"r²SCAN": 5.1, "HSE06": 5.2, "DD-PBE0": 5.3, "HISS": 4.9, "HSE06, relaxed": 5.0}, "range_in_decades": 0.4}}}, {"hop": "the vacancy moves", "saddles_on_the_way": 4, "film's_change": {"furthest_move": "Zn by 2.15 Å", "move_over_0.5_Å": "5 Zn, 15 O, 3 Ga and 5 In", "bonds_broken": "5 In–O, 2 Ga–O and 7 Zn–O", "bonds_made": "4 In–O, 3 Ga–O and 7 Zn–O"}, "saddle": {"its_unstable_mode_moves_most": "O", "moving_O's_metals": "Ga at 1.94 Å (5 O), Zn at 1.99 Å (4 O), Ga at 2.06 Å (6 O), Zn at 2.41 Å (5 O)", "atoms_within_3.5_Å_of_the_moving_O_xyz": "O 0.00 0.00 0.00; Ga -0.72 -1.17 1.37; Zn -0.49 1.90 -0.32; Ga 0.39 -1.43 -1.43; Zn 2.00 -1.10 0.77; O 0.50 -2.39 0.26; O 2.21 -0.83 -1.38; O -2.54 -0.91 0.96; O 1.28 2.37 -1.15; O -0.03 -0.44 2.97; O -1.54 -1.66 -2.12; O -2.43 1.93 0.10; O 0.14 2.86 1.35; O 0.31 0.03 -3.17; In 1.49 1.61 2.37; Zn -1.55 0.21 -2.90; In 2.14 0.94 -2.47", "imaginary_wavenumber_cm⁻¹": 62}, "end": {"metals_about_the_emptied_site": "Ga2Zn"}, "end_over_the_start_eV": {"r²SCAN": 0.25, "HSE06": 0.11, "DD-PBE0": 0.08, "HISS": 0.1, "HSE06, relaxed": 0.14}, "barrier_eV": {"r²SCAN": 1.22, "HSE06": 1.19, "DD-PBE0": 1.18, "HISS": 1.23, "HSE06, relaxed": 1.2}, "barrier's_range_across_methods": {"eV": 0.05, "percent_of_their_mean": 4}, "zero-point_change_eV": 0.01, "rates": {"100 °C": {"prefactor_THz": 9.2, "log10_of_the_rate_per_second": {"r²SCAN": -3.5, "HSE06": -3.1, "DD-PBE0": -3.0, "HISS": -3.7, "HSE06, relaxed": -3.3}, "range_in_decades": 0.7}, "250 °C": {"prefactor_THz": 10.0, "log10_of_the_rate_per_second": {"r²SCAN": 1.3, "HSE06": 1.5, "DD-PBE0": 1.6, "HISS": 1.1, "HSE06, relaxed": 1.4}, "range_in_decades": 0.5}, "400 °C": {"prefactor_THz": 11.0, "log10_of_the_rate_per_second": {"r²SCAN": 3.9, "HSE06": 4.1, "DD-PBE0": 4.2, "HISS": 3.8, "HSE06, relaxed": 4.0}, "range_in_decades": 0.4}}}], "notes": ["The search ended while the defect was still finding lower forms, so few of this one's hops were tried."]}, {"charge": "0", "start": {"vacant_O_site_in_the_perfect_film": {"its_metals_(and_how_many_O_each_has)": "Ga at 1.91 Å (5 O), Zn at 1.95 Å (4 O), Zn at 1.95 Å (5 O), In at 2.26 Å (5 O)", "Bader_charge_e": -1.31, "electron's_potential_energy_over_the_mean_at_O_eV": 0.35}, "trapped_electrons": {"of_the_highest_filled_level": "In with 3 O has 25% (and gains 0.76 e), Zn with 2 O has 18% (and gains 0.37 e)", "closest_of_those_metals": "In–Zn at 2.57 Å, against 3.12 in the perfect film"}}, "search": "11 relaxations at neighbouring places, 11 NEBs and 20 saddles", "ionising": "It can give electrons to the conduction band. In r²SCAN the lowest such way found has its top 0.52 eV over the start. That is only an upper bound, and has no rate, since the band lies well over its true edge at this k-point.", "hops": "None with a converged saddle and its electrons trapped all the way was found within about 3.5 eV, which doesn't show that there is none."}], "note_on_the_runs": "A run of rough relaxations has up to four, with the time of all and the steps of the longest.", "run_times": ["rough r²SCAN relaxations of a search, in our DFT code, 3 runs (167 atoms): 340 to 557 s each on 8 vCPUs (AMD EPYC).", "rough r²SCAN bands, with their saddles and descents, in our DFT code, 27 runs (167 atoms): 112 to 1,443 s each on 8 vCPUs (AMD EPYC, Intel Xeon).", "r²SCAN saddle search and single point, in our DFT code, 4 runs (167 atoms): 386 to 674 s each on 8 vCPUs (AMD EPYC, Intel Xeon).", "single points in HSE06, DD-PBE0, HISS, with the search for lower states, in our DFT code, 6 runs (167 atoms): 40 to 51 s each on one H200.", "HSE06 saddle search and single point, in our DFT code, 3 runs (167 atoms): 32 to 34 s each on one H200.", "r²SCAN relaxation and single point, in our DFT code, 3 runs (167 atoms): 248 to 329 s each on 8 vCPUs (AMD EPYC, Intel Xeon).", "HSE06 relaxation and single point, in our DFT code, 3 runs (167 atoms): 25 to 30 s each on one H200.", "the whole cell's rough r²SCAN force constants, by finite differences, in our DFT code, 4 runs (167 atoms): 204 to 259 s each on one H100.", "the whole cell's rough r²SCAN force constants, by finite differences, in our DFT code, 3 runs (167 atoms): 203 to 219 s each on one H200.", "rough r²SCAN relaxations of a search, in our DFT code, 3 runs (167 atoms): 528 to 1,400 s each on 4 vCPUs (AMD EPYC, Intel Xeon).", "rough r²SCAN bands, with their saddles and descents, in our DFT code, 11 runs (167 atoms): 704 to 5,563 s each on 4 vCPUs (AMD EPYC, Intel Xeon).", "single points in r²SCAN, HSE06, DD-PBE0, HISS, with the search for lower states, in our DFT code, 4 runs (167 atoms): 54 to 64 s each on one H100."]}